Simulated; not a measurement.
{"formula": "Ta3WB4", "space_group": "Pm", "property": "plasma frequency and Fermi velocity", "method": {"name": "r²SCAN", "program": "The DFT code and BoltzTraP2 26.3.1", "known_error": "In our tests on 28 metals, its plasma frequencies missed the measured ones by 13% in the median and were mostly too high, most of all in the magnets Fe and FeSn, at 1.7 and 2.6 times the measured."}, "notes": ["BoltzTraP2 interpolated the bands from 645 irreducible k-points. The sums over the Fermi surface are at 300 K, without spin–orbit coupling. The plasma frequency is Drude's, unscreened. All electrons are taken to have one mean free path λ, which isn't calculated. Correlations that make electrons heavier are left out."], "structure": {"cell": {"a": 4.615, "b": 3.151, "c": 6.049, "beta": 90.4}, "sites": [["Ta", "1a", 0, 0, 0], ["Ta", "1a", 0.2552, 0, 0.4972], ["Ta", "1b", 0.499, 0.5, 0.8481], ["W", "1b", 0.7551, 0.5, 0.3483], ["B", "1a", 0.485, 0, 0.1413], ["B", "1a", 0.7725, 0, 0.6366], ["B", "1b", 0.2765, 0.5, 0.2078], ["B", "1b", 0.9814, 0.5, 0.7048]], "relaxed_in": "r²SCAN", "starting_structure": "a guess, made by putting other elements into another crystal's structure, and relaxing or resizing it with learned potentials"}, "values": {"plasma_frequency_eV": 5.2, "rms_fermi_velocity_1e5_m_per_s": 6.73, "resistivity_times_mean_free_path_1e-16_ohm_m2": 13.3, "lowest_plasma_frequency_eV": 4.45, "highest_plasma_frequency_eV": 6.04, "resistivity_times_mean_free_path_along_best_axis_1e-16_ohm_m2": 10.5, "resistivity_times_mean_free_path_along_worst_axis_1e-16_ohm_m2": 16.3}, "ground_state": {"method": "r²SCAN", "program": "dft", "energy_above_hull_meV_per_atom": 0, "magnetic_order": "none"}, "notes_on_the_results": {"notes": ["The plasma frequency is 6.04 eV at 2° from the normal to the bc plane, 4.98 at 2° from c and 4.45 along b, with a root mean square of 5.20. On their own k-mesh, these sums have 0.25 states per eV and atom at the Fermi level.", "The resistivity times λ is 10.5 × 10⁻¹⁶ Ω m² along a, 14.5 along c and 16.3 along b, with a harmonic mean of 13.3."]}, "run_times": {"this_property": ["r²SCAN single point with band energies, 3 runs (8 atoms, 490 k-points): from 11 s (bands at 231 k-points) to 12 s (bands at 320 k-points) on 16 vCPUs (AMD EPYC), summing to 34 s.", "BoltzTraP2, band interpolation and Boltzmann transport, 2 runs (8 atoms): 9 s (5 bands, 231 irreducible k-points) and 12 s (6 bands, 645 irreducible k-points) on 4 vCPUs (AMD EPYC).", "Together these used 10 vCPU-minutes."]}}